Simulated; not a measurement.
{"formula": "Ti4In3", "space_group": "P6/mmm", "property": "plasma frequency and Fermi velocity", "method": {"name": "r²SCAN", "program": "The DFT code and BoltzTraP2 26.3.1", "known_error": "In our tests on 28 metals, its plasma frequencies missed the measured ones by 13% in the median and were mostly too high, most of all in the magnets Fe and FeSn, at 1.7 and 2.6 times the measured."}, "notes": ["BoltzTraP2 interpolated the bands from 330 irreducible k-points. The sums over the Fermi surface are at 300 K, without spin–orbit coupling. The plasma frequency is Drude's, unscreened. All electrons are taken to have one mean free path λ, which isn't calculated. Correlations that make electrons heavier are left out.", "These are the figures of the magnetic order that is given, and can change much with that order."], "caution": "The crystal's structure or ground state is in some doubt; see the notes after the results.", "values": {"plasma_frequency_eV": 3.4, "rms_fermi_velocity_1e5_m_per_s": 4.38, "resistivity_times_mean_free_path_1e-16_ohm_m2": 20.2, "lowest_plasma_frequency_eV": 2.7, "highest_plasma_frequency_eV": 4.48, "resistivity_times_mean_free_path_along_best_axis_1e-16_ohm_m2": 12.7, "resistivity_times_mean_free_path_along_worst_axis_1e-16_ohm_m2": 28.7}, "structure": {"cell": {"a": 5.529, "c": 5.047}, "sites": [["Ti", "2c", "1/3", "2/3", 0], ["Ti", "2e", 0, 0, 0.2273], ["In", "3g", 0.5, 0, 0.5]], "relaxed_in": "r²SCAN", "starting_structure": "a guess, made by putting other elements into a known structure and scaling its cell"}, "ground_state": {"method": "r²SCAN", "program": "dft", "energy_above_hull_meV_per_atom": 170, "magnetic_order": "antiferromagnetic", "kind_of_order_is_decided_in_this_method": false}, "notes_on_the_results": {"notes": ["The plasma frequency is 2.70 eV in the ab plane and 4.48 along c, with a root mean square of 3.40. On their own k-mesh, these sums have 0.44 states per eV and atom at the Fermi level.", "The resistivity times λ is 28.7 × 10⁻¹⁶ Ω m² in the ab plane and 12.7 along c, with a harmonic mean of 20.2.", "The remaining notes are on the crystal's structure and ground state.", "The magnetic order is undecided, since the lowest states are too close to rank with confidence. Only some starts reach its moments, and DFT often gives such a metal moments that the real one lacks, so this one's may not be real."]}, "run_times": {"this_property": ["r²SCAN single point with band energies, 5 runs (7 atoms, 810 k-points, spin-polarised): from 15 s (bands at 60 k-points) to 32 s (bands at 320 k-points) on 16 vCPUs (AMD EPYC), summing to 1.9 min.", "BoltzTraP2, band interpolation and Boltzmann transport, 3 runs (7 atoms): from 8 s (12 bands, 60 irreducible k-points) to 10 s (12 bands, 330 irreducible k-points) on 4 vCPUs (AMD EPYC), summing to 26 s.", "Together these used 33 vCPU-minutes."]}}